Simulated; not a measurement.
{"series": "Wet etching by HF with H₃O⁺, with 3 further water molecules: Ge–OGe(OH)₃, with OH or F on the centre", "what_changes": "the number of F groups on the centre", "about": "These values are gathered from the members' own records, and the series may have further members that aren't given here. A pair of members is compared in the methods that have both. The methods disagree on it if two put it in opposite orders, each by more than any stated margin, and it's otherwise too close to tell if one is within that margin. Signs are counted likewise. A percentage is null where the mean size is within the margin. Agreement between methods doesn't show that they're right.", "quantities": [{"quantity": "the free-energy barrier at 25 °C, in kJ/mol, as the largest rise from the separate reactants, their complex or an intermediate", "methods_and_checks": ["Each cluster is a free molecule, whose name gives the bond that breaks after a dash, or as atoms 1 and 2 of its SMILES, and one step's rate isn't a film's etch rate. The functionals' values are def2-TZVPD single points by PySCF 2.15.1, in SMD water unless another continuum is named, on B3LYP-D4's structures, which a learned potential proposed, and with B3LYP-D4's vibrations. Any CCSD(T) is Psi4 1.11's DLPNO, with MP2's correction to the basis limit and ωB97M-V's solvation. The separate reactants are the cluster alone, and the etchant with its waters, each at 1 mol/L but for water, which is pure. Every method's barrier is along the path whose top is the lowest found by ωB97M-V, though it may start from a minimum beside that path, and every method's highest free energy is on that same path, which needn't be the lowest by the other methods. These calculations missed their check against measurements. ωB97M-V's barriers are 13 kJ/mol (17%) off on average for molecules in water, and order 49 of 53 clearly different pairs rightly, but its differences are about as far off as the measured ones are large. Against films' etch rates it's 27 kJ/mol (30%) off for Si, Ge and their compounds, and 44 (54%) too low for metals' oxides. It orders only 24 of 35 clear pairs of films rightly, and wrongly makes nitride faster than silica in dilute HF, and Ge slower than Si in H₂O₂.", "The etchant's parts start together, and the cost of bringing them together from a dilute bath is left out."], "members": [{"member": "Ge(OH)₃–OGe(OH)₃", "note": "Associative. Its zero leaves out the coming together of HF and H₃O⁺ from a dilute bath, whose free energy is +21 kJ/mol by ωB97M-V at 1 mol/L, from three waters round each.", "ωB97M-V": 32.9, "PBE0-D3(BJ)": 32.6, "r²SCAN-D4": 26.7, "LC-ωPBE-D3(BJ)": 39.8, "ωB97M-V in C-PCM": 52.1}, {"member": "Ge(OH)₂F–OGe(OH)₃", "note": "Associative. Its zero leaves out the coming together of HF and H₃O⁺ from a dilute bath, whose free energy is +21 kJ/mol by ωB97M-V at 1 mol/L, from three waters round each.", "ωB97M-V": 26.0, "PBE0-D3(BJ)": 26.6, "r²SCAN-D4": 29.0, "LC-ωPBE-D3(BJ)": 30.6, "ωB97M-V in C-PCM": 32.9}, {"member": "Ge(OH)F₂–OGe(OH)₃", "note": "Associative. Its zero leaves out the coming together of HF and H₃O⁺ from a dilute bath, whose free energy is +21 kJ/mol by ωB97M-V at 1 mol/L, from three waters round each. Its record lists a doubt.", "PBE0-D3(BJ)": 37.5, "r²SCAN-D4": 43.4, "LC-ωPBE-D3(BJ)": 39.8, "ωB97M-V in C-PCM": 56.2}, {"member": "GeF₃–OGe(OH)₃", "note": "Associative. Its zero leaves out the coming together of HF and H₃O⁺ from a dilute bath, whose free energy is +21 kJ/mol by ωB97M-V at 1 mol/L, from three waters round each.", "ωB97M-V": 40.6, "PBE0-D3(BJ)": 36.9, "r²SCAN-D4": 39.3, "LC-ωPBE-D3(BJ)": 42.1, "ωB97M-V in C-PCM": 48.5}]}, {"quantity": "the path's highest free energy above the separate reactants at 25 °C, in kJ/mol", "methods_and_checks": ["Each cluster is a free molecule, whose name gives the bond that breaks after a dash, or as atoms 1 and 2 of its SMILES, and one step's rate isn't a film's etch rate. The functionals' values are def2-TZVPD single points by PySCF 2.15.1, in SMD water unless another continuum is named, on B3LYP-D4's structures, which a learned potential proposed, and with B3LYP-D4's vibrations. Any CCSD(T) is Psi4 1.11's DLPNO, with MP2's correction to the basis limit and ωB97M-V's solvation. The separate reactants are the cluster alone, and the etchant with its waters, each at 1 mol/L but for water, which is pure. Every method's barrier is along the path whose top is the lowest found by ωB97M-V, though it may start from a minimum beside that path, and every method's highest free energy is on that same path, which needn't be the lowest by the other methods. These calculations missed their check against measurements. ωB97M-V's barriers are 13 kJ/mol (17%) off on average for molecules in water, and order 49 of 53 clearly different pairs rightly, but its differences are about as far off as the measured ones are large. Against films' etch rates it's 27 kJ/mol (30%) off for Si, Ge and their compounds, and 44 (54%) too low for metals' oxides. It orders only 24 of 35 clear pairs of films rightly, and wrongly makes nitride faster than silica in dilute HF, and Ge slower than Si in H₂O₂.", "The etchant's parts start together, and the cost of bringing them together from a dilute bath is left out."], "members": [{"member": "Ge(OH)₃–OGe(OH)₃", "ωB97M-V": 32.9, "PBE0-D3(BJ)": 32.6, "r²SCAN-D4": 25.8, "LC-ωPBE-D3(BJ)": 39.8, "ωB97M-V in C-PCM": 52.1}, {"member": "Ge(OH)₂F–OGe(OH)₃", "ωB97M-V": 26.0, "PBE0-D3(BJ)": 26.6, "r²SCAN-D4": 23.7, "LC-ωPBE-D3(BJ)": 30.6, "ωB97M-V in C-PCM": 32.9}, {"member": "Ge(OH)F₂–OGe(OH)₃", "ωB97M-V": 27.9, "PBE0-D3(BJ)": 25.7, "r²SCAN-D4": 19.5, "LC-ωPBE-D3(BJ)": 30.3}, {"member": "GeF₃–OGe(OH)₃", "ωB97M-V": 27.4, "PBE0-D3(BJ)": 25.3, "r²SCAN-D4": 25.1, "LC-ωPBE-D3(BJ)": 29.5, "ωB97M-V in C-PCM": 48.5}]}]}